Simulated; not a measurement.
{"formula": "Gd2Bi2O7", "space_group": "Fd-3m", "property": "orbital make-up of the electronic states", "method": {"name": "r²SCAN, with Löwdin's projections of the states", "program": "our DFT code", "known_error": "In our tests on 61 crystals, our DFT code and VASP agreed within 0.05 eV on a centre and 1 point on a share nine times in ten, but another choice of orbitals often changes a share by 10 to 60% of itself, and typically moves a centre by 0.1 eV, or by 0.3 for an early metal's d and 0.7 for a metal's p."}, "notes": ["Our DFT code projects the states on free atoms' orbitals, made orthogonal by Löwdin's method, and our own script averages over energy, so counts and shares are approximate.", "A shell's centre is the mean energy of the middle 80% of its filled states, over all its element's atoms, and its marks are the means around their 10% and 90% points. Its count includes its share of the bonds, so a formally empty shell has one too.", "What a shell has below the lowest energy that is counted, as in the 2s bands of N, O and F, is left out, so its count can be short.", "r²SCAN puts Gd's filled 4f states about 3 eV too high, and its empty ones too low.", "Energies are from the Fermi level, and states are counted down to −12 eV, or −17 for Bi 6s. A shell may have gaps between its marks, so its centre is a mean and needn't be a level. Weight in a distant band can pull a mark far out, and the centre too.", "Densities of states are of both spins, and are converged to about 5%, except beside narrow peaks and in dips. Those at the Fermi level are averaged over about 0.1 eV, so beside a steep edge they take in its tail.", "The rest of the states lies in shells that aren't named, such as most elements' outer s, or in no orbital, as between the atoms. Most metals' empty p shells aren't projected on, so their neighbours' counts and shares take in part of that weight.", "The d shell of Gd is wide enough to take in part of the neighbours' states, so its weight in the filled states and at the Fermi level can be too high.", "These states are calculated without spin–orbit coupling, which would split Bi 6p and Gd 4f.", "The remaining notes are on the crystal's structure and ground state.", "Without a U, r²SCAN can turn an insulating oxide or halide with moments into a metal.", "r²SCAN can choose the wrong magnetic order in a metal."], "caution": "The crystal's structure or ground state is in some doubt; see the notes after the results.", "values": {"filled_shells": {"Gd 5d": {"electrons_per_atom": 1.1, "centre_eV": -3.94, "lower_mark_eV": -5.7, "upper_mark_eV": -2.6}, "Gd 4f": {"electrons_per_atom": 7.1, "centre_eV": -4.35, "lower_mark_eV": -4.6, "upper_mark_eV": -3.9}, "Bi 6s": {"electrons_per_atom": 1.4, "centre_eV": -9.12, "lower_mark_eV": -11.0, "upper_mark_eV": -0.4}, "Bi 6p": {"electrons_per_atom": 1.2, "centre_eV": -5.3, "lower_mark_eV": -6.4, "upper_mark_eV": -3.5}, "O 2p": {"electrons_per_atom": 4.9, "centre_eV": -3.65, "lower_mark_eV": -6.0, "upper_mark_eV": -2.1}}, "states_at_the_fermi_level_per_eV_per_atom": 0.49, "mean_states_per_eV_per_atom_in_ranges_from_the_fermi_level": {"−1.5 to 0 eV": 0.12, "−0.3 to 0 eV": 0.37, "0 to 0.3 eV": 0.25, "0 to 1.5 eV": 0.12}, "shares_at_the_fermi_level_percent": {"O 2p": 65, "Bi 6s": 26, "Gd 5d": 3, "Gd 4f": 1, "Bi 6p": 1, "the rest": 4}, "states_at_the_fermi_level_per_eV_per_atom_of_its_element": {"Gd 5d": 0.074, "Gd 4f": 0.04, "Bi 6s": 0.72, "Bi 6p": 0.03, "O 2p": 0.5}}, "structure": {"origin_choice": 2, "cell": {"a": 10.904}, "sites": [["Gd", "16c", 0, 0, 0], ["Bi", "16d", 0.5, 0.5, 0.5], ["O", "8a", 0.125, 0.125, 0.125], ["O", "48f", 0.4009, 0.125, 0.125]], "relaxed_in": "r²SCAN", "starting_structure": "a guess, made by putting other elements into another crystal's structure, and relaxing or resizing it with learned potentials"}, "ground_state": {"method": "r²SCAN", "program": "our DFT code", "energy_above_hull_meV_per_atom": 117, "magnetic_order": "ferromagnetic", "kind_of_order_is_decided_in_this_method": false}, "notes_on_the_results": {"notes": ["Within 1.5 eV of the Fermi level the density of states, per eV and atom and averaged over about 0.1 eV, is highest (0.50) at −0.05 eV. It stays above half of that from −0.23 to +0.13 eV. Within 1.5 eV of the Fermi level it is lowest (0.000) at +1.25 eV.", "The remaining notes are on the crystal's structure and ground state.", "The magnetic order is undecided, since the lowest states are too close to rank with confidence."]}, "run_times": {"this_property": ["Our DFT code, r²SCAN single point with density of states (22 atoms, 6×6×6 k-mesh, 11×11×11 k-mesh for the density of states, spin-polarised): 55 s on 16 vCPUs (AMD EPYC)."]}}